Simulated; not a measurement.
{"title": "Diffusion of Co through IrO₂, as an interstitial", "series": ["Co in conducting borides, oxides and phosphides, between the sites", "Guests in IrO₂, between the sites"], "method": "Plane-wave PAW DFT in our DFT code, in a neutral periodic cell of the ideal crystal, of fixed size, at 0 K, with no zero-point energy or spin–orbit coupling. The learned potential PET-MAD-S 1.6 proposed starting structures, and gives none of the values. r²SCAN relaxed them with quicker settings: a 2×2×2 k-mesh, a smearing of 0.2 eV, coarser grids, larger cores for a host's late metals, and plane waves that fade out around 390 eV. r²SCAN's energies are single points at those structures, on a 5×5×5 mesh (interpolated from a coarser one) with that cutoff at 570 eV and a search for lower electronic and magnetic states, and are extrapolated from a smearing of 0.1 eV to none. PBEsol, RPBE and optB86b-vdW gave single points on the coarse mesh, with spin only where r²SCAN has moments and with those structures stretched to each one's own lattice, and take r²SCAN's correction for the mesh. HSE06 did likewise at r²SCAN's lattice, for r²SCAN's lowest form and highest saddle alone, though a hybrid on so coarse a mesh is unreliable in a conductor.", "search": "The potential found 10 forms and tried 35 paths between them. r²SCAN then made 11 relaxations, screened the saddles that could matter by single points, and made 5 climbing-image elastic bands, from bent starts. No saddle's vibrations were calculated. The search lets the guest push out a host atom that stays near, but adds no other defect to the ideal crystal. This is diffusion through the perfect lattice, while in a real film grain boundaries are often much faster.", "definitions": "The migration barrier is the highest saddle of the lowest path found on which the guest can travel without end, over the defect's lowest form. The highest saddle over the guest's own element is the solution energy plus the barrier. The guest comes from hexagonal close-packed Co, whose atoms' moments, in μB, are 1.8 in r²SCAN, 1.6 in PBEsol, 1.6 in RPBE and 1.6 in optB86b-vdW. A relaxation volume is by how much the defect would swell the crystal at a fixed shape (which the bulk modulus also assumes), and directions are on the conventional cell's three axes.", "known_errors": "Interstitials' barriers in compounds haven't been checked against measurements. In tests, a final mesh 1.6 times as dense moved 9 barriers by 0.01 eV on average (0.4% of their size, and 0.03 eV at most), and 21 vacancies' formation energies by 0.03 eV on average (1.4% of their size, and 0.13 eV at most). Cells of twice the size moved 14 barriers by 0.09 eV on average (3.0% of their size, and 0.39 eV at most), and 12 vacancies' formation energies by 0.07 eV on average (2.3% of their size, and 0.29 eV at most). VASP in our DFT code's place moved 7 barriers by 0.01 eV on average (0.3% of their size, and 0.02 eV at most), and 4 vacancies' formation energies by 0.01 eV on average (0.3% of their size, and 0.02 eV at most). The search can miss a lower path or form. Of 53 routes that a test searched again, twice as hard and with other potentials, 4 ended with a saddle or a resting form over 0.1 eV lower, and 2 with one that much higher, by up to 23% of the barrier. ", "host": {"name": "IrO₂", "structure": "rutile", "space_group": "P4_2/mnm (136)", "r²SCAN lattice constants, Å": [4.488, 4.488, 3.161], "r²SCAN bulk modulus, GPa": 305, "supercell": "144 sites, at least 12.69 Å from their images", "formation energy, eV per atom": {"r²SCAN": -0.95, "PBEsol": -0.88, "RPBE": -0.61, "optB86b-vdW": -0.95}, "r²SCAN mean Bader charges, e": {"Ir": 1.86, "O": -0.93}, "r²SCAN chemical potentials, in eV from the pure elements'": {"Ir-rich": {"Ir": 0.0, "O": -1.43}, "O-rich": {"Ir": -2.86, "O": 0.0}}}, "values": {"migration barrier, eV": {"r²SCAN": 0.18, "PBEsol": 0.42, "RPBE": 0.31, "optB86b-vdW": 0.37, "HSE06": -0.05}, "solution energy, eV": {"r²SCAN": 2.05, "PBEsol": 2.76, "RPBE": 2.61, "optB86b-vdW": 2.59}, "highest saddle over the guest's own element, eV": {"r²SCAN": 2.23, "PBEsol": 3.18, "RPBE": 2.92, "optB86b-vdW": 2.96}, "directions": "That barrier is for travel along [0 0 1] or any equivalent.", "migration barrier in all three dimensions, eV": {"r²SCAN": 2.42, "PBEsol": 2.47, "RPBE": 2.18, "optB86b-vdW": 2.36}, "agreement": "r²SCAN, PBEsol, RPBE and optB86b-vdW put the migration barrier from 0.18 to 0.42 eV, a spread of 133% of r²SCAN's value."}, "rates": {"about": "Each is log₁₀ of a rate in s⁻¹, as ν exp(−E/kT) with that functional's energy. ν is 2.5 THz, the frequency in a sine-shaped well of the limiting hop's r²SCAN height, length and mass. That leaves out the entropy and the number of equivalent hops, which can add two or more decades, and an error of 0.1 eV is 0.75 decades at 400 °C. Where the barrier is under a few kT, this law doesn't hold.", "one interstitial's passages over the highest saddle": {"100 °C": {"r²SCAN": 10.0, "PBEsol": 6.7, "RPBE": 8.3, "optB86b-vdW": 7.4}, "400 °C": {"r²SCAN": 11.1, "PBEsol": 9.2, "RPBE": 10.1, "optB86b-vdW": 9.6}, "800 °C": {"r²SCAN": 11.6, "PBEsol": 10.4, "RPBE": 11.0, "optB86b-vdW": 10.7}}}, "the lowest form, in r²SCAN": {"form": "The guest lies off the sites, 1.81 Å from the nearest.", "guest's nearest atoms' distances, Å": {"O": [1.92, 1.92, 1.92, 1.92], "Ir": [2.49, 2.49, 2.49, 2.49]}, "guest's Bader charge, e": 1.16, "guest's Bader volume, Å³": 8.2, "guest's moment, μB": 2.17, "relaxation volume, Å³": 10.6, "atoms around the guest (x y z from it, Å)": "O 0.94 1.46 -0.82; O -1.46 0.94 0.82; O -0.94 -1.46 -0.82; O 1.46 -0.94 0.82; Ir 2.35 -0.03 -0.82; Ir 0.02 2.35 0.82; Ir -0.03 -2.35 0.82; Ir -2.35 0.03 -0.82; O -0.88 -1.41 2.38; O 0.88 1.41 2.38; O 1.41 -0.88 -2.39; O -1.41 0.88 -2.39; Ir -0.01 2.28 -2.39; Ir 2.28 0.01 2.39; Ir -2.28 -0.01 2.39; Ir 0.01 -2.28 -2.39; O -0.85 3.14 -0.79; O 3.15 0.84 0.79; O 0.84 -3.15 -0.79; O -3.15 -0.84 0.79"}, "the highest saddle, in r²SCAN": {"on a hop in which": "the guest moves 1.58 Å", "guest's nearest atoms' distances, Å": {"O": [1.89, 1.89, 2.26, 2.26, 2.26, 2.26], "Ir": [2.39, 2.39]}, "guest's Bader charge, e": 1.18, "guest's Bader volume, Å³": 8.1, "guest's moment, μB": 2.26, "relaxation volume, Å³": 9.8, "atoms around the guest (x y z from it, Å)": "O 1.05 -1.56 0.00; O -1.05 1.56 0.00; O -1.38 -0.85 1.57; O 1.38 0.85 1.57; O 1.38 0.85 -1.57; O -1.38 -0.85 -1.57; Ir -2.39 0.00 0.00; Ir 2.39 0.00 0.00; Ir -0.02 2.31 1.60; Ir -0.02 2.31 -1.60; Ir 0.02 -2.31 1.60; Ir 0.02 -2.31 -1.60; O 0.84 3.14 0.00; O -0.84 -3.14 0.00"}, "path": {"about": "Energies here are r²SCAN's with the quicker settings, over form A, which is the lowest with the final ones. These hops can be repeated without end, and each round advances the guest by 1.58 Å along [0 0 1] on average.", "forms": {"A": {"energy, eV": 0.0, "form": "The guest lies off the sites, 1.81 Å from the nearest."}}, "hops": [{"from": "A", "to": "A", "in which": "the guest moves 1.58 Å", "top, eV": 0.19}]}, "run_times": ["r²SCAN relaxation of the perfect supercell, in our DFT code (144 atoms): 59 s on 16 vCPUs (AMD EPYC).", "r²SCAN single points at the full cutoff, on the fine mesh with a search for lower electronic states, and on the coarse mesh, in our DFT code, 4 runs (144 to 145 atoms): 539 to 929 s each on 32 vCPUs (AMD EPYC, Intel Xeon).", "single points in PBEsol, RPBE, optB86b-vdW, in our DFT code, 2 runs (144 to 145 atoms): 159 to 5,497 s each on 8 vCPUs (AMD EPYC, Intel Xeon).", "relaxations of a reference crystal or molecule in each functional, in our DFT code, 8 runs (1 to 6 atoms): 8 to 46 s each on 8 vCPUs (AMD EPYC).", "a search for forms and paths with the learned potential PET-MAD-S 1.6, which only proposes structures (145 atoms): 875 s on 8 vCPUs (Intel Xeon).", "a stretch of the search for the lowest path, which is many r²SCAN relaxations and elastic bands, in our DFT code, 7 runs (145 atoms): 4 to 4,556 s each on 16 vCPUs (AMD EPYC, Intel Xeon).", "single points in HSE06, in our DFT code (145 atoms): 680 s on one H200."]}